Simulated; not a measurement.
{"property": "local vibrational modes of a defect", "host": "silicon", "formula": "Si", "defect": "an interstitial Cl", "symbol": "Cl_i", "charge": "+1", "space_group_of_the_host": "Fd-3m", "series": ["Local modes of an interstitial atom in silicon", "Local modes of Cl_i in silicon, by charge", "Local modes of Cl_i(+1) across hosts"], "method": "Every value is calculated by DFT, and not measured, in the plane-wave PAW program VASP 6.6.1, and is in the meta-GGA r²SCAN unless it's under another method's name. The cell has 216 sites, on the lattice of r²SCAN in our DFT code, with one mean-value k-point, a cutoff of 500 eV and the PAW files Cl_GW and Si. Its charge has a uniform background, and its forces no correction for that. Each run began with a rough one in PBEsol, from neutral atoms, whose mismatch in charge can set off a BRMIX warning there. The form and spin that it starts from were the lowest at this charge in HSE06, in a search of many sites, shapes and spins in our DFT code, on an earlier build, in which this charge is stable for some Fermi levels. That leaves out states whose carrier spreads into the host's bands. Such a search misses a lower form in about 4% of cases. r²SCAN relaxed that start, and moved the light atom (Cl#1) by ±0.02 Å along three axes. The other force constants began as the perfect supercell's in r²SCAN, with guessed springs for new bonds. Those that a local mode needs were then calculated, by further moves along it, until at least 95% of it lay along calculated moves. That analysis is by our own code. To compare methods, r²SCAN, the screened hybrid HSE06 and the GGAs PBEsol and RPBE were each set to relax the defect in a cell of 64 sites with one k-point, and to move one light atom there along its stiffest axis. All keep that one lattice. Each method's own would change its values. There is no dispersion term, spin–orbit coupling, temperature or zero-point expansion of the lattice.", "lab_check": "For modes of heavier atoms, r²SCAN passed a check against 45 measured lines in semiconductors, with none in an oxide. It found no mode for one. Its harmonic values of the rest were 2.0% off on average and 9% at worst, and its changes between defects in one host were 8% off, with the right sign in 269 of the 270 that were over 3%. HSE06 was about 2% off, and PBEsol and RPBE 3 to 4% too low. Over both H and heavier atoms, 45 isotope shifts were 4.6% off. Most of the measured lines were read in abstracts, reviews and tables, and no mode in a gap of the host's bands was among them.", "known_error": "In four defects in silicon, a 2×2×2 k-mesh changed the local modes in this cell by at most 1.3%. But it changed the two of H beside Pt by 6% and 25%, and H beside Ag didn't converge on it, so a defect with a deep level and a soft bond can be much further off. Harder PAW files at 950 eV changed 115 defects' modes by 0.5% on average and 7% at most. Moving every atom changed three defects' by at most 0.2%. A mode near a band's edge can count as local in one cell and not in another, and one can be missed if it's weakly localised, above all in a gap, or if it lies mostly on a displaced neighbour. Under 1,000 cm⁻¹ HSE06's values, which come from its forces, are now and then rough. ", "definitions": "A local mode here lies outside the perfect crystal's phonon bands (over 1% above their top, or in a gap and 2.5% clear of them), and has at least 30% of its kinetic energy on the light atoms and their neighbours. The defect's other atoms may have modes of their own, which are given apart, and only where they were calculated and lie over 2% above the bands. The point group is that of the atoms within about 3 Å of the defect, to 0.05 Å. Modes that it makes degenerate are given as one, at their mean, since the cell's shape and its k-points can split them, and can lower the point group too. Wavenumbers are harmonic unless they're called anharmonic, and are for each element's commonest isotope. Whether a mode shows in infrared absorption or Raman scattering isn't calculated. A light atom's force constants and own wavenumbers are with every other atom held, along its three principal axes, and aren't lines of a spectrum. Its quartiles are those of the wavenumbers among which its kinetic energy along that axis is shared once all atoms move. Inside the host's bands these are rough, since they rest mostly on the perfect crystal's force constants, and are no sharp lines. A small v is a vacancy.", "notes": ["The partly guessed force constants suggest a further mode above the host's bands, on the defect's other atoms. It wasn't calculated, and may be false."], "structure_in_r²SCAN": {"shape": "One Cl lies between the sites, with 2 Si at 2.14 Å. Of the host's other atoms, these have drawn apart: Si–Si from 2.36 to 3.95 Å.", "point_group": "C2", "atoms_Å": {"Cl#1": "0.000 0.000 0.000", "Si#2": "-0.554 1.149 1.718", "Si#3": "1.714 -1.158 -0.550"}, "largest_force_left_eV/Å": 0.004}, "electrons_in_r²SCAN": {"net_spin_μB": 0, "least_gap_within_one_spin_at_the_k_point_eV": 1.03, "energies_of_other_net_spins_above_it_unrelaxed_with_64_sites_and_one_k_point_eV": {"2 μB": 1.2}}, "top_of_the_host's_phonon_bands_in_r²SCAN": "519 cm⁻¹, from the force constants of a perfect cell of 216 sites.", "local_modes": "In r²SCAN none was found about Cl#1, whose motion is shared among the host's own modes, or only weakly localised.", "light_atoms_in_r²SCAN": [{"atom": "Cl#1", "neighbours_Å": {"Si#2": 2.14, "Si#3": 2.14}, "angle_between_them_°": 135, "principal_axes": [{"axis": "-0.58 0.57 0.58", "force_constant_eV/Å²": 21.5, "own_wavenumber_cm⁻¹": 409, "quartiles_cm⁻¹": [220, 450, 500]}, {"axis": "0.70 -0.01 0.71", "force_constant_eV/Å²": 6.77, "own_wavenumber_cm⁻¹": 229, "quartiles_cm⁻¹": [130, 180, 230]}, {"axis": "-0.41 -0.82 0.40", "force_constant_eV/Å²": 0.89, "own_wavenumber_cm⁻¹": 83, "quartiles_cm⁻¹": [50, 50, 50]}]}], "own_wavenumber_of_Cl#1_along_its_stiffest_axis": {"by_method_with_64_sites_and_one_k_point_cm⁻¹": {"r²SCAN": 407, "HSE06": 411, "PBEsol": 378, "RPBE": 385}, "methods'_range_as_%_of_their_mean": 8.4}, "bonds_by_method_with_64_sites_and_one_k_point_Å": {"mean from Cl#1 to Si#2 and Si#3": {"r²SCAN": 2.137, "HSE06": 2.137, "PBEsol": 2.166, "RPBE": 2.166}}, "host_crystal": {"primitive_cell_Å": ["0.0000 2.7221 -2.7221", "-2.7221 -2.7221 0.0000", "0.0000 2.7221 2.7221"], "supercell_matrices": {"216 sites": [[-3, -6, -3], [-3, 0, 3], [-3, 0, -3]], "64 sites": [[-2, -4, -2], [-2, 0, 2], [-2, 0, -2]]}}, "run_times": ["r²SCAN relaxation, force constants and local modes, in VASP, in the main cell (217 atoms): 1,377 s on 32 vCPUs (Intel Xeon).", "r²SCAN relaxation and displacements, in VASP, in the small cell (65 atoms): 188 s on 16 vCPUs (AMD EPYC).", "HSE06 relaxation and displacements, in VASP, in the small cell (65 atoms): 332 s on 16 vCPUs (Intel Xeon).", "PBEsol relaxation and displacements, in VASP, in the small cell (65 atoms): 85 s on 16 vCPUs (AMD EPYC).", "RPBE relaxation and displacements, in VASP, in the small cell (65 atoms): 124 s on 16 vCPUs (AMD EPYC).", "r²SCAN single point at another spin, in VASP, in the small cell (65 atoms): 73 s on 16 vCPUs (Intel Xeon)."]}